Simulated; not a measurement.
{"property": "how strain changes a point defect's energies", "host": "polar orthorhombic HfO2", "formula": "HfO2", "defect": "N on a site of O paired with Sc on a site of Hf", "symbol": "N_O–Sc_Hf", "method": "Plane-wave PAW DFT, in a supercell of 144 sites with one k-point away from Γ, Gaussian smearing of 0.01 eV and no symmetry, at 0 K and without vibrations, dispersion or spin–orbit coupling. Each charge starts from its own lowest site, structure and spin, which a search of many sites, rebonded shapes and random moves had found in r²SCAN and HSE06, without strain and with an older build. HSE06 relaxed the atoms to 0.005 eV/Å without strain, and to 0.01 at each strain of the series. DD-r²SCAN and r²SCAN each moved the atoms again, without strain. Each method has its own lattice and elastic constants, and its cutoff's middle is 510 eV in HSE06, 570 eV in DD-r²SCAN and 570 eV in r²SCAN. DD-r²SCAN is a dielectric-dependent global hybrid on r²SCAN, whose 21.2% of exact exchange is the inverse of r²SCAN's optical permittivity. Each relaxed cell was searched for lower electronic states, with an open shell's net spin held. A strained one starts from the unstrained structure and magnetic order, so another form may come lower under strain. Dipoles come from the stress less the perfect supercell's, averaged over the defect's own symmetry. Charged formation energies have Kumagai and Oba's correction, with r²SCAN's static permittivity and its slope in the strain. Their dipoles take the band edge's own slope, in place of the program's estimated offset.", "known_error": "Against measurements, and as a share of their mean size, HSE06 missed the volumes of 12 dopants in Si, Ge, GaAs and diamond by 20% on average, the pressure shifts of 16 levels in Si, Ge, GaAs and InP by 19%, and the traceless dipoles of 6 defects in Si and diamond by 26%, with every clear sign right. Most of those levels' shifts are largely the band's own. No other host was checked, and so no oxide or nitride.", "definitions": "Strain and stress are positive in tension. The conventional cell's a lies along x and its b in the plane of x and y, and tensors are listed as xx, yy, zz, yz, xz and xy. The elastic dipole is minus the formation energy's slope in the strain, with the atoms' chemical potentials fixed. The relaxation volume is that energy's slope in the pressure, where 1 Å³ is 6.24 meV/GPa. It's the crystal's change of volume at a fixed number of sites. An atom's listed neighbours are only its nearest, and may leave out bonds that are over about a tenth longer. A charged defect's values depend on where its electrons go, and have the Fermi level tied to the valence band's top unless they name the conduction band. Where a strain splits either edge, dipoles and slopes take its mean, while the series takes the highest valence state and the lowest conduction one. Under biaxial strain the crystal is a film on the named plane with a free face, and under uniaxial stress a bar along the named direction with free sides, both by linear elasticity. The values hold only for the printed form and its copies under the host's symmetry. Any form on an unlike site or along an unlike bond wasn't strained, though it can lie close in energy and have slopes of the other sign.", "notes": ["By the search it can also take the charge -2, 0 and +4, at which it wasn't strained.", "All the methods share a supercell and k-point that needn't have the host's symmetry. Where an unpaired electron has nearly equal orbitals to choose from, that can pick one or turn the dipole."], "host_crystal": {"space_group": "Pca2_1", "a_b_c_Å": {"HSE06": [5.245, 5.034, 5.061], "DD-r²SCAN": [5.226, 5.017, 5.043], "r²SCAN": [5.246, 5.03, 5.059]}, "volume_per_atom_Å3": {"HSE06": 11.14, "DD-r²SCAN": 11.02, "r²SCAN": 11.12}, "bulk_modulus_GPa": {"HSE06": 222, "DD-r²SCAN": 235, "r²SCAN": 223}, "elastic_constants_in_HSE06_GPa": {"C11": 384, "C12": 146, "C13": 108, "C22": 425, "C23": 134, "C33": 416, "C44": 100, "C55": 93, "C66": 137}, "band_gap_eV": {"HSE06": 6.09, "DD-r²SCAN": 6.9, "r²SCAN": 4.94}, "gap_under_pressure_meV_per_GPa": {"HSE06": 8.8, "DD-r²SCAN": 11.3, "r²SCAN": 11.1}, "dipole_to_add_per_unit_charge_for_the_conduction_band_in_HSE06_eV": [-0.1, 2.9, 3.4, 0.0, 0.0, 0.0]}, "states": [{"charge": 3, "net_spin_μB": 1, "structure_in_HSE06": {"point_group_within_0.04_Å": "1", "in_words": "One Sc has 6 O at 1.95 to 2.26 Å and 1 N at 2.28 Å, and lies 0.52 Å from a site of Hf, which in the perfect crystal has 7 neighbours at a mean 2.15 Å. One N lies between the sites, with 2 O at 1.33 to 1.35 Å, 1 Sc at 2.28 Å and 1 Hf at 2.30 Å. A site of O, which in the perfect crystal has 3 neighbours at a mean 2.10 Å, is empty, with 2 Hf at 2.27 to 2.37 Å and 1 Sc at 2.53 Å from its middle. The host's other largest moves are O by 0.65 Å and O by 0.42 Å. The largest moments, in μB, are 0.49 on N, 0.20 on O and 0.15 on O.", "nearest_atoms_Å": ["N 0.05 -0.85 0.35", "Sc -0.97 1.18 0.19", "O -1.07 -0.88 -0.37", "O -0.26 -0.44 1.60", "O -2.27 1.75 1.53", "O 0.32 1.97 -1.15", "O -2.45 1.74 -1.10", "O 0.42 2.05 1.47", "Hf 1.91 -2.21 0.26", "Hf 1.53 0.81 -2.52"]}, "Bader_charges_and_volumes_in_HSE06": "Sc +2.12 e and 8.0 Å³; N +0.10 e and 9.0 Å³; the perfect host's Hf +2.78 e and 9.7 Å³; the perfect host's O -1.39 e and 11.9 Å³", "elastic_dipole_eV": {"HSE06": [11.5, 9.2, 10.2, -4.7, -5.4, -0.4], "DD-r²SCAN": [11.0, 8.7, 10.0, -4.8, -5.6, -0.7], "r²SCAN": [10.7, 8.9, 9.7, -4.5, -5.3, -0.5]}, "relaxation_volume_Å3": {"HSE06": 7.5, "DD-r²SCAN": 6.8, "r²SCAN": 7.1}, "relaxation_volume_with_the_Fermi_level_at_the_conduction_band_Å3": {"HSE06": 11.7, "DD-r²SCAN": 12.2, "r²SCAN": 12.4}, "slopes_of_the_formation_energy": {"meV_per_%_of_biaxial_strain": {"(0 0 1)": {"HSE06": -147, "DD-r²SCAN": -137, "r²SCAN": -138}}, "meV_per_%_of_strain_under_uniaxial_stress": {"[1 0 0]": {"HSE06": -71, "DD-r²SCAN": -66, "r²SCAN": -63}}}}, {"charge": 2, "net_spin_μB": 0, "structure_in_HSE06": {"point_group_within_0.1_Å": "1", "in_words": "One Sc has 6 O at 2.00 to 2.25 Å and 1 N at 2.07 Å, and lies 0.39 Å from a site of Hf, which in the perfect crystal has 7 neighbours at a mean 2.15 Å. One N lies between the sites, with 2 O at 1.44 Å, 1 Sc at 2.07 Å and 1 Hf at 2.26 Å. A site of O, which in the perfect crystal has 3 neighbours at a mean 2.10 Å, is empty, with 2 Hf at 2.21 to 2.35 Å and 1 Sc at 2.42 Å from its middle. The host's other largest moves are O by 0.58 Å and O by 0.36 Å.", "nearest_atoms_Å": ["N 0.08 -0.73 0.33", "Sc -0.97 1.05 0.20", "O -1.18 -0.98 -0.32", "O -0.27 -0.47 1.70", "O -2.30 1.73 1.53", "O 0.28 2.00 -1.13", "O -2.48 1.74 -1.08", "O 0.38 2.06 1.48", "Hf 1.82 -2.17 0.29", "Hf 1.49 0.82 -2.48"]}, "Bader_charges_and_volumes_in_HSE06": "Sc +2.09 e and 8.1 Å³; N -0.28 e and 9.9 Å³", "elastic_dipole_eV": {"HSE06": [3.5, 7.4, 5.3, -5.1, -4.4, -0.9], "DD-r²SCAN": [3.0, 7.3, 5.2, -5.2, -4.5, -1.2], "r²SCAN": [3.3, 7.6, 5.5, -4.9, -4.3, -1.1]}, "relaxation_volume_Å3": {"HSE06": 3.8, "DD-r²SCAN": 3.4, "r²SCAN": 3.8}, "relaxation_volume_with_the_Fermi_level_at_the_conduction_band_Å3": {"HSE06": 6.6, "DD-r²SCAN": 7.1, "r²SCAN": 7.4}, "slopes_of_the_formation_energy": {"meV_per_%_of_biaxial_strain": {"(0 0 1)": {"HSE06": -78, "DD-r²SCAN": -72, "r²SCAN": -77}}, "meV_per_%_of_strain_under_uniaxial_stress": {"[1 0 0]": {"HSE06": -4, "DD-r²SCAN": 1, "r²SCAN": 0}}}}, {"charge": 1, "net_spin_μB": 1, "structure_in_HSE06": {"point_group_within_0.04_Å": "1", "in_words": "One Sc has 6 O at 1.99 to 2.26 Å and 1 N at 2.08 Å, and lies 0.33 Å from a site of Hf, which in the perfect crystal has 7 neighbours at a mean 2.15 Å. One N lies between the sites, with 1 O at 1.38 Å, 1 Sc at 2.08 Å and 1 Hf at 2.19 Å. A site of O, which in the perfect crystal has 3 neighbours at a mean 2.10 Å, is empty, with 2 Hf at 2.30 to 2.31 Å and 1 Sc at 2.32 Å from its middle. The host's other largest moves are O by 0.41 Å. The largest moments, in μB, are 0.67 on N and 0.14 on O.", "nearest_atoms_Å": ["Sc 0.25 -1.25 0.65", "N 0.33 0.52 -0.43", "O 1.67 0.23 -0.30", "O -1.16 -2.04 1.81", "O 1.54 -2.42 1.79", "O 1.39 -2.34 -0.81", "O 0.82 -0.03 2.36", "Hf 0.04 1.77 -2.21", "O -1.31 -1.99 -0.79", "Hf -2.47 1.77 0.55"]}, "Bader_charges_and_volumes_in_HSE06": "Sc +2.12 e and 8.2 Å³; N -0.51 e and 11.8 Å³", "elastic_dipole_eV": {"HSE06": [1.4, 7.4, 10.4, -1.8, -3.6, 0.8], "DD-r²SCAN": [1.2, 7.5, 10.7, -2.2, -3.6, 0.9], "r²SCAN": [1.2, 7.5, 10.4, -1.9, -3.6, 1.0]}, "relaxation_volume_Å3": {"HSE06": 4.5, "DD-r²SCAN": 4.4, "r²SCAN": 4.5}, "relaxation_volume_with_the_Fermi_level_at_the_conduction_band_Å3": {"HSE06": 5.9, "DD-r²SCAN": 6.2, "r²SCAN": 6.3}, "slopes_of_the_formation_energy": {"meV_per_%_of_biaxial_strain": {"(0 0 1)": {"HSE06": -28, "DD-r²SCAN": -23, "r²SCAN": -25}}, "meV_per_%_of_strain_under_uniaxial_stress": {"[1 0 0]": {"HSE06": 24, "DD-r²SCAN": 30, "r²SCAN": 28}}}}], "levels": [{"transition": "(+3/+2)", "above_the_valence_band_eV": {"HSE06": 1.51, "DD-r²SCAN": 1.86, "r²SCAN": 0.71}, "growth_of_its_distance_from_the_valence_band_meV_per_GPa": {"HSE06": -23, "DD-r²SCAN": -21, "r²SCAN": -20}, "growth_of_its_distance_from_the_conduction_band_meV_per_GPa": {"HSE06": 32, "DD-r²SCAN": 32, "r²SCAN": 31}}, {"transition": "(+2/+1)", "notes": ["These charges' lowest forms are different centres, on unlike sites, along unlike axes or with their parts exchanged. So this level and its shifts hold only if the defect can move from one to the other."], "above_the_valence_band_eV": {"HSE06": 1.95, "DD-r²SCAN": 2.12, "r²SCAN": 1.0}, "growth_of_its_distance_from_the_valence_band_meV_per_GPa": {"HSE06": 5, "DD-r²SCAN": 6, "r²SCAN": 4}, "growth_of_its_distance_from_the_conduction_band_meV_per_GPa": {"HSE06": 4, "DD-r²SCAN": 5, "r²SCAN": 7}}], "agreement_of_the_methods": "Each of the defect's volumes and slopes has 3 methods. Of the 15 that aren't close to zero, they agree on every sign, and their range is a median 10% of the largest size. They agree on the order of the charges' volumes.", "series_in_HSE06": {"hydrostatic_pressure": {"volume_change_%": [-1.5, 0.0, 1.5], "pressure_GPa": [3.48, 0.0, -3.15], "band_gap_eV": [6.121, 6.085, 6.062], "charge_+3": {"change_in_formation_energy_meV": [144, 0, -163], "the_same_at_the_conduction_band_meV": [251, 0, -234], "mean_distance_from_Sc_to_its_5_nearest_O_Å": [2.037, 2.045, 2.053], "mean_distance_from_N_to_its_2_nearest_O_Å": [1.338, 1.339, 1.34]}, "charge_+2": {"change_in_formation_energy_meV": [71, 0, -84], "the_same_at_the_conduction_band_meV": [142, 0, -131], "mean_distance_from_Sc_to_its_5_nearest_O_Å": [2.066, 2.076, 2.086], "mean_distance_from_N_to_its_2_nearest_O_Å": [1.439, 1.441, 1.442]}, "charge_+1": {"change_in_formation_energy_meV": [89, 0, -95], "the_same_at_the_conduction_band_meV": [125, 0, -119], "mean_distance_from_Sc_to_its_4_nearest_O_Å": [2.091, 2.098, 2.104], "mean_distance_from_N_to_its_1_nearest_O_Å": [1.379, 1.38, 1.38]}, "(+3/+2)_above_the_valence_band_eV": [1.436, 1.509, 1.588], "(+2/+1)_between_different_centres_above_the_valence_band_eV": [1.971, 1.953, 1.942]}, "biaxial_strain_on_(0 0 1)": {"strain_%": [-2.0, -1.0, 0.0, 1.0, 2.0], "stress_GPa": [-10.51, -5.04, 0.0, 4.52, 8.34], "volume_change_per_unit_strain": 1.42, "band_gap_eV": [6.093, 6.098, 6.085, 6.081, 6.102], "rise_of_the_valence_top_beyond_its_mean_slope_meV": [17, -2, 0, -3, -18], "charge_+3": {"change_in_formation_energy_meV": [306, 129, 0, -154, -342], "the_same_at_the_conduction_band_meV": [328, 167, 0, -167, -293], "mean_distance_from_Sc_to_its_5_nearest_O_Å": [2.028, 2.036, 2.045, 2.054, 2.063], "mean_distance_from_N_to_its_2_nearest_O_Å": [1.337, 1.338, 1.339, 1.339, 1.34]}, "charge_+2": {"change_in_formation_energy_meV": [158, 65, 0, -85, -195], "the_same_at_the_conduction_band_meV": [173, 90, 0, -94, -161], "mean_distance_from_Sc_to_its_5_nearest_O_Å": [2.055, 2.065, 2.076, 2.087, 2.098], "mean_distance_from_N_to_its_2_nearest_O_Å": [1.437, 1.439, 1.441, 1.441, 1.442]}, "charge_+1": {"change_in_formation_energy_meV": [51, 20, 0, -32, -73], "the_same_at_the_conduction_band_meV": [58, 33, 0, -36, -57], "mean_distance_from_Sc_to_its_4_nearest_O_Å": [2.091, 2.095, 2.098, 2.1, 2.099], "mean_distance_from_N_to_its_1_nearest_O_Å": [1.378, 1.379, 1.38, 1.382, 1.384]}, "(+3/+2)_above_the_valence_band_eV": [1.361, 1.445, 1.509, 1.578, 1.657], "(+2/+1)_between_different_centres_above_the_valence_band_eV": [1.846, 1.908, 1.953, 2.006, 2.074]}, "uniaxial_stress_along_[1 0 0]": {"strain_%": [-1.0, 0.0, 1.0], "stress_GPa": [-3.36, 0.0, 3.11], "volume_change_per_unit_strain": 0.54, "band_gap_eV": [6.071, 6.085, 6.102], "charge_+3": {"change_in_formation_energy_meV": [68, 0, -72], "the_same_at_the_conduction_band_meV": [25, 0, -22], "mean_distance_from_Sc_to_its_5_nearest_O_Å": [2.042, 2.045, 2.048], "mean_distance_from_N_to_its_2_nearest_O_Å": [1.338, 1.339, 1.339]}, "charge_+2": {"change_in_formation_energy_meV": [2, 0, -6], "the_same_at_the_conduction_band_meV": [-26, 0, 27], "mean_distance_from_Sc_to_its_5_nearest_O_Å": [2.072, 2.076, 2.079], "mean_distance_from_N_to_its_2_nearest_O_Å": [1.44, 1.441, 1.441]}, "charge_+1": {"change_in_formation_energy_meV": [-26, 0, 24], "the_same_at_the_conduction_band_meV": [-41, 0, 40], "mean_distance_from_Sc_to_its_4_nearest_O_Å": [2.098, 2.098, 2.098], "mean_distance_from_N_to_its_1_nearest_O_Å": [1.379, 1.38, 1.38]}, "(+3/+2)_above_the_valence_band_eV": [1.443, 1.509, 1.574], "(+2/+1)_between_different_centres_above_the_valence_band_eV": [1.924, 1.953, 1.983]}}, "run_times": ["HSE06 relaxation and search for lower states of the perfect supercell, in the DFT code (144 atoms): 43 s on one H200.", "HSE06 relaxation and search for lower states, in the DFT code, 3 runs (144 atoms): 39 to 43 s each on one H100.", "HSE06 relaxations and searches for lower states under strain of the perfect supercell, in the DFT code, 3 runs (144 atoms): 71 to 142 s each on one H200.", "HSE06 relaxations and searches for lower states under strain, in the DFT code, 3 runs (144 atoms): 246 to 285 s each on one H100.", "DD-r²SCAN relaxation and search for lower states of the perfect supercell, in the DFT code (144 atoms): 57 s on one H100.", "DD-r²SCAN relaxation and search for lower states, in the DFT code, 3 runs (144 atoms): 56 to 57 s each on one H100.", "r²SCAN relaxation and search for lower states of the perfect supercell, in the DFT code (144 atoms): 171 s on 16 vCPUs (AMD EPYC).", "r²SCAN relaxation and search for lower states, in the DFT code, 3 runs (144 atoms): 255 to 282 s each on 16 vCPUs (Intel Xeon 6975P-C)."]}